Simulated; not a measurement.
{"material": "amorphous Si₄₇Y₄₅La₈ oxide", "family": "silicate, aluminate and oxynitride glasses", "design": {"Al": 0, "Mg": 0, "Sr": 0, "La": 8, "Y": 45, "Sc": 0, "Ta": 0, "Ti": 0, "nitrogen": 0}, "nominal_atomic_percent": {"Si": 17.18, "Y": 16.45, "La": 2.92, "O": 63.44}, "method": "One small cell of this glass, which a learned potential quenched from the melt. r²SCAN in the DFT code relaxed the atoms without spin, in a cell whose volume the potential had set, and HSE06 was run on the result. A gap lies between a cell's highest filled and lowest empty levels at Γ, so tail and defect states count. The formation energy is from the elements' crystals and O₂ and N₂ molecules, with no correction. The quench is many orders of magnitude faster than any real melt's, and the glass has no hydrogen or pores, so a deposited film may be denser or lighter. This composition may crystallise or unmix when it is really melted.", "check_against_measurements": "None of these values has been checked against measurements.", "atoms_in_the_cell": {"La": 3, "O": 52, "Si": 14, "Y": 13}, "shows_crystalline_order": false, "formation_energy_ev_per_atom": -3.399, "r2scan_gap_ev": 4.573, "hse06_gap_ev": 5.781, "relaxation": {"converged": true, "steps": 5, "energy_change_ev": -0.075, "largest_force_left_ev_per_angstrom": 0.05}, "structure_from_the_learned_potential": {"cubic_cell_side_angstrom": 10.413, "positions_angstrom": {"La": [[3.723, 9.272, 4.456], [5.387, 7.007, 8.855], [2.728, 2.642, 10.295]], "O": [[8.176, 9.534, 5.693], [0.432, 7.897, 0.371], [3.054, 7.894, 2.636], [9.42, 3.868, 1.684], [6.443, 1.599, 4.74], [2.147, 4.023, 6.509], [5.486, 1.444, 1.393], [5.806, 7.053, 2.557], [10.003, 7.828, 4.704], [7.505, 10.06, 1.405], [3.951, 1.104, 5.847], [8.931, 1.636, 7.929], [4.102, 6.634, 0.487], [5.732, 4.054, 1.714], [5.776, 8.67, 5.6], [9.912, 5.637, 6.103], [2.454, 0.671, 3.453], [2.601, 10.162, 0.961], [6.233, 0.464, 7.074], [8.603, 7.601, 2.088], [9.509, 0.197, 10.106], [7.675, 6.444, 4.657], [0.925, 3.642, 3.635], [4.613, 3.727, 4.336], [7.365, 3.894, 3.727], [2.734, 4.629, 9.049], [4.333, 5.642, 7.058], [0.123, 9.879, 7.767], [1.777, 9.227, 5.829], [5.647, 2.994, 6.821], [0.942, 1.681, 1.376], [5.205, 3.066, 9.686], [7.038, 5.453, 7.76], [7.582, 6.19, 10.171], [5.464, 9.753, 2.942], [9.116, 4.344, 8.656], [0.923, 1.617, 5.848], [6.894, 8.569, 8.056], [5.09, 9.521, 0.273], [1.885, 6.481, 7.698], [8.263, 3.178, 5.961], [9.826, 5.684, 3.379], [9.313, 7.074, 8.51], [0.93, 1.779, 8.693], [3.351, 3.042, 2.139], [7.53, 2.652, 0.251], [1.158, 5.475, 1.521], [3.803, 5.523, 2.848], [8.861, 1.531, 3.786], [3.489, 0.651, 9.108], [3.148, 8.482, 9.231], [0.354, 9.879, 2.687]], "Si": [[5.904, 10.293, 1.494], [6.838, 9.388, 6.65], [9.292, 6.323, 4.804], [8.355, 5.778, 8.738], [1.599, 0.395, 2.1], [5.514, 1.559, 6.087], [10.03, 0.748, 8.68], [3.56, 9.777, 10.095], [0.257, 4.509, 2.487], [2.826, 5.139, 7.472], [4.413, 4.052, 2.759], [5.973, 2.792, 0.641], [7.795, 2.548, 4.515], [4.24, 6.88, 2.092]], "Y": [[10.155, 10.406, 4.939], [6.125, 4.854, 5.667], [0.347, 7.742, 6.936], [2.196, 0.447, 7.286], [0.522, 7.611, 2.474], [1.996, 6.615, 10.037], [7.203, 8.494, 3.64], [8.788, 8.446, 0.012], [2.552, 2.669, 4.556], [7.698, 5.45, 2.068], [10.312, 3.427, 6.904], [9.121, 1.6, 1.475], [7.261, 2.958, 8.353]]}}, "structure_relaxed_by_dft": {"cubic_cell_side_angstrom": 10.413, "positions_angstrom": {"La": [[3.702, 9.28, 4.449], [5.383, 6.988, 8.849], [2.727, 2.653, 10.287]], "O": [[8.184, 9.549, 5.716], [0.436, 7.932, 0.366], [3.051, 7.871, 2.628], [9.439, 3.867, 1.676], [6.446, 1.596, 4.746], [2.146, 4.022, 6.511], [5.487, 1.453, 1.391], [5.817, 7.087, 2.511], [9.989, 7.828, 4.7], [7.492, 10.04, 1.45], [3.962, 1.079, 5.838], [8.955, 1.626, 7.912], [4.099, 6.6, 0.486], [5.741, 4.052, 1.705], [5.763, 8.711, 5.601], [9.905, 5.648, 6.091], [2.425, 0.678, 3.463], [2.585, 10.151, 0.979], [6.249, 0.493, 7.091], [8.624, 7.587, 2.054], [9.493, 0.214, 10.117], [7.669, 6.438, 4.625], [0.928, 3.648, 3.645], [4.636, 3.687, 4.335], [7.371, 3.887, 3.72], [2.748, 4.645, 9.047], [4.321, 5.66, 7.03], [0.143, 9.87, 7.809], [1.743, 9.238, 5.82], [5.623, 2.995, 6.82], [0.931, 1.686, 1.383], [5.21, 3.076, 9.687], [7.039, 5.458, 7.739], [7.583, 6.183, 10.159], [5.448, 9.774, 2.961], [9.113, 4.336, 8.652], [0.911, 1.615, 5.859], [6.895, 8.579, 8.062], [5.082, 9.517, 0.298], [1.888, 6.494, 7.685], [8.237, 3.182, 5.964], [9.824, 5.684, 3.367], [9.313, 7.064, 8.515], [0.947, 1.768, 8.711], [3.339, 3.043, 2.148], [7.54, 2.637, 0.24], [1.169, 5.482, 1.53], [3.849, 5.517, 2.884], [8.867, 1.543, 3.789], [3.49, 0.659, 9.146], [3.157, 8.482, 9.243], [0.339, 9.881, 2.683]], "Si": [[5.892, 10.301, 1.509], [6.836, 9.402, 6.655], [9.284, 6.325, 4.787], [8.353, 5.768, 8.726], [1.585, 0.4, 2.105], [5.511, 1.56, 6.084], [10.044, 0.747, 8.698], [3.555, 9.778, 10.118], [0.274, 4.504, 2.489], [2.822, 5.141, 7.466], [4.43, 4.028, 2.76], [5.986, 2.794, 0.633], [7.789, 2.544, 4.517], [4.244, 6.867, 2.085]], "Y": [[10.182, 10.402, 4.946], [6.12, 4.844, 5.671], [0.334, 7.737, 6.925], [2.2, 0.438, 7.298], [0.511, 7.596, 2.467], [1.991, 6.622, 10.038], [7.202, 8.524, 3.607], [8.797, 8.443, 10.398], [2.555, 2.666, 4.551], [7.714, 5.456, 2.07], [10.298, 3.422, 6.889], [9.117, 1.596, 1.485], [7.262, 2.914, 8.341]]}}, "run_times": ["a learned potential's quench at 7 K/ps in LAMMPS, 4 melts to a run, 4 runs (402 atoms): 3,582 to 4,452 s each on 4 vCPUs (AMD EPYC).", "a learned potential's quench of 6 small cells in LAMMPS (82 atoms): 290 s on 4 vCPUs (AMD EPYC).", "r²SCAN relaxation, 6 runs (82 atoms): 23 to 101 s each on 16 vCPUs (AMD EPYC).", "r²SCAN single point, 6 runs (82 atoms): 8 to 12 s each on 16 vCPUs (AMD EPYC, Intel Xeon).", "HSE06 single point, 6 runs (82 atoms): 21 to 54 s each on 16 vCPUs (AMD EPYC, Intel Xeon)."]}